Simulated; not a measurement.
{"formula": "Fr2PtS2", "space_group": "Immm", "property": "effective masses", "method": {"name": "r²SCAN+rVV10 without spin–orbit coupling or phonons, as the bare bands' conductivity masses, averaged over each edge's carriers at 300 K", "program": "The DFT code and BoltzTraP2 26.3.1", "known_error": "In our tests against HSE06 with spin–orbit coupling, r²SCAN's mean masses were 8% off for the electrons of 12 semiconductors and 13% off for the holes of nine, which were mostly too light."}, "notes": ["A carrier's mass is the harmonic mean over directions.", "The distance to the next band is the least at one k-point, among the states within 0.1 eV of the edge.", "Coordinates of k are in the reciprocal axes of the conventional cell.", "The remaining notes are on the crystal's structure and ground state.", "Nearly all the compounds of Fr from which the hull is built are copies of like elements' compounds, so a missing competing phase is likelier than usual.", "The gap in r²SCAN+rVV10 is typically 20 to 30% too narrow, by our tests."], "values": {"electron_mass_mₑ": 1.2, "electron_masses_by_direction_mₑ": {"along a": 0.73, "along b": 1.5, "along c": 2.4}, "electron_density_of_states_mass_mₑ": 4.3, "effective_density_of_conduction_states_at_300_K_per_cm3": 2.2e+20, "conduction_bottom_at": "near k = (0.29, 0.51, 0)", "distance_to_the_next_conduction_band_eV": 1.21, "hole_mass_mₑ": 1.0, "hole_masses_by_direction_mₑ": {"along a": 0.83, "along b": 0.98, "along c": 1.4}, "hole_density_of_states_mass_mₑ": 1.0, "effective_density_of_valence_states_at_300_K_per_cm3": 2.5e+19, "valence_top_at": "Γ", "distance_to_the_next_valence_band_eV": 1.04}, "structure": {"cell": {"a": 3.726, "b": 7.496, "c": 10.622}, "sites": [["Fr", "4i", 0, 0, 0.3082], ["Pt", "2b", 0, 0.5, 0.5], ["S", "4g", 0, 0.2002, 0]], "relaxed_in": "r²SCAN+rVV10", "starting_structure": "a guess, made by putting other elements into another crystal's structure, with its cell estimated from like compounds, by learned potentials and a fit to DFT's volumes"}, "ground_state": {"method": "r²SCAN+rVV10", "program": "dft", "energy_above_hull_meV_per_atom": 0, "magnetic_order": "none"}, "run_times": {"this_property": ["r²SCAN+rVV10 single point with band energies, 3 runs (5 atoms, 72 k-points): from 27 s (bands at 1 k-point) to 37 s (bands at 76 k-points) on 4 vCPUs (Intel Xeon), summing to 99 s.", "r²SCAN+rVV10 single point with band energies, 4 runs (5 atoms, 72 k-points): from 11 s (bands at 264 k-points) to 20 s (bands at 320 k-points) on 16 vCPUs (Intel Xeon), summing to 69 s.", "BoltzTraP2, band interpolation and Boltzmann transport (5 atoms, 2 bands, 646 irreducible k-points): 42 s on 4 vCPUs (AMD EPYC).", "Together these used 28 vCPU-minutes."]}}